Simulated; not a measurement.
{"material": "amorphous Si₆₅Al₃₀Sr₅ oxide", "family": "silicate, aluminate and oxynitride glasses", "design": {"Al": 30, "Mg": 0, "Sr": 5, "La": 0, "Y": 0, "Sc": 0, "Ta": 0, "Ti": 0, "nitrogen": 0}, "nominal_atomic_percent": {"Si": 23.21, "Al": 10.71, "Sr": 1.79, "O": 64.29}, "method": "One small cell of this glass, which a learned potential quenched from the melt. r²SCAN in the DFT code relaxed the atoms without spin, in a cell whose volume the potential had set, and HSE06 was run on the result. A gap lies between a cell's highest filled and lowest empty levels at Γ, so tail and defect states count. The formation energy is from the elements' crystals and O₂ and N₂ molecules, with no correction. The quench is many orders of magnitude faster than any real melt's, and the glass has no hydrogen or pores, so a deposited film may be denser or lighter. This composition may crystallise or unmix when it is really melted.", "check_against_measurements": "None of these values has been checked against measurements.", "atoms_in_the_cell": {"Al": 8, "O": 52, "Si": 19, "Sr": 2}, "shows_crystalline_order": false, "formation_energy_ev_per_atom": -2.994, "r2scan_gap_ev": 4.802, "hse06_gap_ev": 5.914, "relaxation": {"converged": true, "steps": 7, "energy_change_ev": -0.083, "largest_force_left_ev_per_angstrom": 0.032}, "structure_from_the_learned_potential": {"cubic_cell_side_angstrom": 10.556, "positions_angstrom": {"Al": [[10.497, 9.933, 5.603], [10.288, 4.907, 0.804], [0.705, 1.909, 1.275], [2.744, 3.78, 7.994], [2.988, 9.138, 5.127], [1.892, 1.718, 5.837], [6.243, 1.98, 7.159], [2.451, 5.914, 6.036]], "O": [[4.238, 4.237, 1.486], [1.678, 10.451, 5.483], [10.426, 8.382, 1.586], [8.775, 5.617, 1.252], [0.307, 2.378, 5.487], [0.106, 6.746, 3.293], [3.584, 4.549, 6.518], [1.0, 4.751, 1.982], [10.074, 8.572, 4.636], [4.565, 9.85, 5.493], [2.271, 2.26, 7.407], [3.116, 9.235, 3.324], [1.592, 5.24, 7.595], [8.757, 9.546, 2.726], [6.298, 8.294, 6.924], [0.266, 5.577, 9.863], [9.494, 4.801, 7.654], [7.129, 0.987, 3.259], [1.612, 5.327, 4.618], [0.021, 1.921, 2.874], [7.038, 9.352, 4.682], [0.461, 0.324, 0.662], [10.024, 3.037, 0.384], [5.783, 7.759, 9.438], [2.678, 6.769, 2.488], [3.384, 3.705, 9.604], [7.384, 3.289, 7.355], [7.592, 1.53, 10.296], [0.196, 8.828, 9.609], [7.115, 7.742, 1.059], [5.528, 1.456, 8.67], [2.224, 8.892, 0.805], [8.292, 8.26, 8.694], [3.09, 2.43, 4.709], [8.54, 3.032, 4.186], [10.407, 7.151, 7.627], [4.604, 8.205, 1.342], [4.937, 1.91, 0.583], [2.428, 2.28, 1.164], [9.258, 0.542, 4.763], [8.324, 7.134, 3.28], [5.883, 3.106, 3.185], [4.4, 4.746, 4.16], [2.689, 7.604, 5.868], [5.963, 10.098, 0.141], [7.97, 4.108, 9.749], [7.857, 3.119, 1.673], [6.333, 5.613, 2.447], [5.343, 2.704, 5.86], [6.753, 0.426, 6.583], [7.176, 5.97, 7.942], [10.002, 9.707, 7.221]], "Si": [[8.025, 10.314, 3.882], [7.396, 2.593, 3.095], [1.427, 5.869, 3.072], [5.185, 4.542, 2.748], [5.864, 8.474, 0.354], [3.118, 8.261, 2.005], [6.102, 9.645, 6.01], [8.367, 2.884, 0.178], [9.855, 8.566, 8.318], [7.634, 6.487, 1.947], [5.994, 1.089, 10.141], [0.653, 9.307, 0.541], [4.137, 3.562, 5.293], [3.685, 3.045, 0.485], [6.883, 7.565, 8.253], [7.934, 4.517, 8.174], [9.895, 2.061, 4.286], [9.69, 8.155, 3.047], [0.172, 5.687, 8.301]], "Sr": [[9.476, 6.037, 5.254], [4.383, 0.904, 3.131]]}}, "structure_relaxed_by_dft": {"cubic_cell_side_angstrom": 10.556, "positions_angstrom": {"Al": [[10.523, 9.924, 5.589], [10.283, 4.924, 0.809], [0.685, 1.917, 1.272], [2.738, 3.774, 7.991], [3.018, 9.122, 5.138], [1.9, 1.704, 5.85], [6.268, 1.974, 7.164], [2.457, 5.908, 6.021]], "O": [[4.223, 4.207, 1.52], [1.7, 10.447, 5.472], [10.464, 8.33, 1.586], [8.767, 5.64, 1.258], [0.302, 2.35, 5.51], [0.038, 6.678, 3.293], [3.589, 4.551, 6.522], [1.004, 4.739, 1.974], [10.112, 8.576, 4.602], [4.582, 9.847, 5.525], [2.31, 2.249, 7.407], [3.151, 9.234, 3.324], [1.57, 5.225, 7.579], [8.77, 9.533, 2.687], [6.338, 8.285, 6.9], [0.272, 5.594, 9.867], [9.493, 4.802, 7.672], [7.154, 0.97, 3.205], [1.619, 5.309, 4.606], [0.035, 1.934, 2.886], [7.036, 9.363, 4.661], [0.41, 0.33, 0.679], [10.02, 3.049, 0.377], [5.782, 7.803, 9.41], [2.612, 6.799, 2.499], [3.392, 3.716, 9.598], [7.377, 3.319, 7.361], [7.592, 1.532, 10.315], [0.204, 8.842, 9.613], [7.092, 7.735, 1.043], [5.543, 1.477, 8.681], [2.223, 8.964, 0.824], [8.304, 8.287, 8.687], [3.081, 2.437, 4.705], [8.536, 2.994, 4.2], [10.411, 7.155, 7.637], [4.578, 8.18, 1.316], [4.932, 1.914, 0.588], [2.416, 2.275, 1.14], [9.268, 0.517, 4.741], [8.281, 7.16, 3.286], [5.894, 3.088, 3.204], [4.41, 4.734, 4.174], [2.705, 7.589, 5.861], [5.947, 10.103, 0.149], [7.964, 4.109, 9.764], [7.867, 3.135, 1.687], [6.321, 5.609, 2.449], [5.322, 2.681, 5.885], [6.783, 0.415, 6.599], [7.193, 5.987, 7.975], [10.02, 9.702, 7.203]], "Si": [[8.037, 10.298, 3.841], [7.41, 2.572, 3.091], [1.398, 5.855, 3.074], [5.189, 4.517, 2.764], [5.839, 8.477, 0.341], [3.097, 8.268, 1.998], [6.123, 9.649, 6.005], [8.368, 2.883, 0.183], [9.867, 8.58, 8.318], [7.615, 6.497, 1.954], [5.995, 1.095, 10.146], [0.643, 9.319, 0.548], [4.137, 3.549, 5.308], [3.675, 3.05, 0.475], [6.901, 7.589, 8.251], [7.939, 4.528, 8.194], [9.899, 2.048, 4.299], [9.693, 8.133, 3.028], [0.17, 5.692, 8.308]], "Sr": [[9.454, 6.126, 5.301], [4.318, 0.923, 3.071]]}}, "run_times": ["a learned potential's quench at 7 K/ps in LAMMPS, 4 melts to a run, 4 runs (398 to 403 atoms): 4,195 to 5,636 s each on 4 vCPUs (AMD EPYC).", "a learned potential's quench of 6 small cells in LAMMPS (78 atoms): 457 s on 4 vCPUs (AMD EPYC).", "r²SCAN relaxation, 6 runs (78 to 81 atoms): 29 to 48 s each on 16 vCPUs (AMD EPYC, Intel Xeon).", "r²SCAN single point, 6 runs (78 to 81 atoms): 6 to 12 s each on 16 vCPUs (AMD EPYC).", "HSE06 single point, 6 runs (78 to 81 atoms): 12 to 30 s each on 16 vCPUs (AMD EPYC, Intel Xeon)."]}